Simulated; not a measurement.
{"subject": "Segregation of H to the Σ7 (0001) twist boundary of Ru (hcp)", "series": ["Guests at the Σ7 (0001) twist boundary of Ru (hcp), in which the guest changes", "H at the grain boundaries of Ru (hcp), in which the boundary changes", "H at the Σ7 (0001) twist boundary of hcp metals, in which the host changes"], "method": "Plane-wave PAW r²SCAN, at a cutoff of 510 eV, with no spin–orbit coupling, zero-point energy or entropy. The periodic cell has 252 sites and one guest for every 1.33 nm² of the boundary, 12.4 Å from its images. Its size is fixed, and its second boundary, whose atoms are held, is 12.9 Å away. The learned potential PET-MAD proposed forms at the boundary from 55 starts. r²SCAN relaxed 7 of those forms, mostly the likeliest to be lowest. The perfect crystal, in a cell of 96 sites, was searched likewise. The starts had the guest both on sites and in holes, and an atom that it replaces goes to the perfect crystal. A guest beside a vacancy wasn't tried, and a large one may lie lower there. Relaxations ran to 0.015 eV/Å, looser than the program's default, on 4 k-points with a Gaussian smearing of 0.25 eV. Each energy is a single point on 20 k-points, at a smearing of 0.15 eV, with a search for lower electronic states, extrapolated to no smearing. In those the program solves a few k-points and interpolates to the rest, which isn't its default, and the search's trials take a coarser mesh. The other cells' meshes are about as dense. The other methods are such single points on r²SCAN's lowest structures, scaled to their own volume of Ru: PBEsol (480 eV, lengths × 0.9954) and RPBE (480 eV, lengths × 1.0116). Neighbours are an element's atoms up to 1.25 times as far as its nearest. A segregation energy is a form's energy less that of the guest's lowest form in the perfect crystal, so a negative one means that the boundary binds it. Whether the guest would dissolve or precipitate isn't tested.", "known_errors": "In our tests on 14 cases in metals, twice the area moved the lowest segregation energy by 0.04 eV on average (6% of the mean size, and at most 0.20 eV), and the change in the work of separation by 0.05 eV on average (5% of the mean size, and at most 0.39 eV). Harder searches on other potentials found a form over 0.05 eV lower, in the bulk or at the boundary, in none of 40 random cases, and on the faces in 1 of 40.", "lab_check": "This sort missed its lab check, of segregation energies in metals. Differences between guests' enthalpies in one metal were off by 0.43 eV, or 139% of their measured size. The median of three of our higher-energy boundaries stood for a polycrystal. Ours is the lowest site's energy at 0 K, while a measurement is made hot, and averages over many sites.", "clean_boundary": {"method": "r²SCAN", "crystal": "hcp", "sigma": 7, "disorientation_deg": 21.79, "energy_J_m2": 1.159, "excess_volume_A": 0.14, "work_of_separation_J_m2": 4.52, "roomiest_hole_radius_A": 1.98, "roomiest_hole_radius_in_the_bulk_A": 1.89, "repeat_in_coincidence_cells": 1, "found_by": "A search of 5,149 trials on interatomic potentials, ranked by the learned PET-MAD, varied the grains' slide, the boundary's number of atoms and its repeat, at the crystal's composition. r²SCAN relaxed the lowest candidates, and this is the lowest of those that ended soundly, or the simplest that ties with it. Another form lies within 3% of its energy."}, "in_the_perfect_crystal": [{"form": "interstitial", "r²SCAN": {"nearest_site_of_the_clean_cell_A": 1.89, "guest_to_neighbours_A": {"Ru": [1.93, 1.93, 1.93, 1.93, 1.93, 1.93]}, "guest_Voronoi_volume_A3": 7.2, "largest_move_of_the_host_A": 0.04, "guest_Bader_charge_e": -0.23}}, {"form": "interstitial", "r²SCAN": {"nearest_site_of_the_clean_cell_A": 1.63, "guest_to_neighbours_A": {"Ru": [1.73, 1.73, 1.74, 1.74]}, "guest_Voronoi_volume_A3": 8.0, "largest_move_of_the_host_A": 0.1, "guest_Bader_charge_e": -0.28, "above_the_lowest_eV": 0.48}}], "at_the_boundary": [{"form": "interstitial, on the plane", "such_places_per_nm2": 2.26, "r²SCAN": {"nearest_site_of_the_clean_cell_A": 1.98, "guest_to_neighbours_A": {"Ru": [2.01, 2.01, 2.01, 2.01, 2.01, 2.01]}, "guest_Voronoi_volume_A3": 8.5, "largest_move_of_the_host_A": 0.03, "guest_Bader_charge_e": -0.24, "segregation_energy_eV": -0.21}}, {"form": "interstitial, 0.2 Å from the plane", "such_places_per_nm2": 13.54, "r²SCAN": {"nearest_site_of_the_clean_cell_A": 1.79, "guest_to_neighbours_A": {"Ru": [1.87, 1.88, 1.92, 1.94, 1.99]}, "guest_Voronoi_volume_A3": 8.2, "largest_move_of_the_host_A": 0.09, "guest_Bader_charge_e": -0.23, "segregation_energy_eV": -0.07}}, {"form": "interstitial, on the plane", "such_places_per_nm2": 6.77, "r²SCAN": {"nearest_site_of_the_clean_cell_A": 1.77, "guest_to_neighbours_A": {"Ru": [1.88, 1.88, 1.9, 1.91, 2.25, 2.29]}, "guest_Voronoi_volume_A3": 8.4, "largest_move_of_the_host_A": 0.11, "guest_Bader_charge_e": -0.22, "segregation_energy_eV": 0.0}}, {"form": "interstitial, 2.1 Å from the plane", "such_places_per_nm2": 13.54, "r²SCAN": {"nearest_site_of_the_clean_cell_A": 1.8, "guest_to_neighbours_A": {"Ru": [1.87, 1.87, 1.9, 1.98, 1.99, 2.03]}, "guest_Voronoi_volume_A3": 7.3, "largest_move_of_the_host_A": 0.07, "guest_Bader_charge_e": -0.22, "segregation_energy_eV": 0.03}}, {"form": "interstitial, 2.0 Å from the plane", "such_places_per_nm2": 4.51, "r²SCAN": {"nearest_site_of_the_clean_cell_A": 1.81, "guest_to_neighbours_A": {"Ru": [1.88, 1.88, 1.88, 2.0, 2.0, 2.0]}, "guest_Voronoi_volume_A3": 7.3, "largest_move_of_the_host_A": 0.07, "guest_Bader_charge_e": -0.21, "segregation_energy_eV": 0.03}}, {"form": "interstitial, 2.1 Å from the plane", "such_places_per_nm2": 13.54, "r²SCAN": {"nearest_site_of_the_clean_cell_A": 1.8, "guest_to_neighbours_A": {"Ru": [1.88, 1.91, 1.91, 1.92, 1.96, 2.0]}, "guest_Voronoi_volume_A3": 7.2, "largest_move_of_the_host_A": 0.08, "guest_Bader_charge_e": -0.22, "segregation_energy_eV": 0.07}}], "lowest_form": {"segregation_energy_eV": {"r²SCAN": -0.21, "PBEsol": -0.23, "RPBE": -0.2}, "agreement": "The methods agree on the sign. In r²SCAN, PBEsol and RPBE the boundary binds the guest. They span 0.03 eV, or 13% of the largest."}, "cohesion": {"method": "The cell is parted at the weakest cut that was found for the clean boundary (others may be as weak) by 13 Å of vacuum, with a dipole correction, and relaxed. The change in the work of separation is the guest's energy on the faces less that in its lowest form at the boundary (Rice and Wang's measure), so a positive one strengthens it and a negative one embrittles it. This is ideal brittle parting, with no plasticity, and it matters only as far as the guest gathers there. r²SCAN relaxed 3 of the potential's forms on the faces.", "lab_check": "This sort passed its lab check, of the sign of a guest's effect on cohesion in metals. Most of those measurements are loose, and the size of the change is unchecked.", "with_the_guest_in_its_lowest_form_on_or_just_under_either_face": {"form": "added, 1.1 Å beyond the outermost plane of a face", "r²SCAN": {"guest_to_neighbours_A": {"Ru": [1.9, 1.9, 1.9]}, "largest_move_of_the_host_A": 0.03, "guest_Bader_charge_e": -0.29, "change_in_work_function_eV": 0.0, "segregation_energy_eV": -0.96}, "change_in_work_of_separation_eV_per_guest": {"r²SCAN": -0.74, "PBEsol": -0.68, "RPBE": -0.69}, "at_this_coverage": {"r²SCAN": {"J_m2": -0.09, "percent_of_the_clean_work": -2.0}}, "agreement": "The methods agree on the sign. In r²SCAN, PBEsol and RPBE it lowers the work of separation of the boundary. They span 0.06 eV, or 8% of the largest."}, "with_the_guest_left_where_that_cut_finds_it": "the same form"}, "structure": {"about": "The lowest form at the boundary, relaxed in r²SCAN, in Å, from the guest outwards. The boundary is normal to z.", "cell": [[12.392, 0.0, 0.0], [-6.196, 10.732, 0.0], [0.0, 0.0, 25.844]], "atoms": "H 0.00 0.00 0.00; Ru -1.53 0.47 1.21; Ru 1.18 1.09 1.21; Ru 1.53 0.47 -1.21; Ru -0.36 -1.57 -1.21; Ru -1.18 1.09 -1.21; Ru 0.36 -1.57 1.21; Ru -0.60 3.05 1.16; Ru 2.34 -2.05 -1.16; Ru 0.60 3.05 -1.16; Ru -2.34 -2.05 1.15; Ru -2.95 -1.01 -1.16; Ru 2.95 -1.01 1.16; Ru -0.31 1.54 3.26; Ru -1.17 -1.04 3.26; Ru 1.49 -0.50 3.26; Ru 0.31 1.54 -3.27; Ru 1.17 -1.04 -3.27; Ru -1.49 -0.50 -3.27; Ru 2.07 3.58 1.10; Ru -4.13 0.00 1.10; Ru 4.13 0.00 -1.10; Ru -2.07 3.58 -1.10; Ru -2.07 -3.58 -1.10; Ru 2.07 -3.58 1.10; Ru -3.25 2.57 1.15; Ru 3.25 2.57 -1.16; Ru 3.86 1.53 1.15; Ru 0.60 -4.11 -1.16; Ru -3.86 1.53 -1.16; Ru -0.60 -4.11 1.15; Ru -2.96 1.02 3.26; Ru 2.37 2.05 3.26; Ru 2.96 1.03 -3.26; Ru 0.59 -3.08 3.26; Ru -2.37 2.05 -3.26; Ru -0.59 -3.08 -3.26; Ru 0.59 4.08 3.26; Ru -3.83 -1.53 3.26; Ru -0.59 4.08 -3.26; Ru 3.83 -1.53 -3.26; Ru 3.24 -2.56 3.26; Ru -3.24 -2.55 -3.26; Ru -2.06 3.57 3.30; Ru 2.06 3.58 -3.30; Ru -2.06 -3.58 3.30; Ru 4.13 0.00 3.30; Ru 2.06 -3.58 -3.30; Ru -4.13 0.00 -3.30; Ru 1.18 1.02 5.40; Ru -1.48 0.50 5.40; Ru 0.30 -1.54 5.40; Ru 1.48 0.50 -5.40; Ru -1.18 1.03 -5.40; Ru -0.30 -1.54 -5.40; Ru -2.34 5.10 1.15; Ru 2.34 5.11 -1.16; Ru 3.25 -4.58 -1.16; Ru 5.59 -0.53 1.15; Ru -3.25 -4.59 1.15; Ru -5.60 -0.53 -1.16; Ru 5.04 -2.49 -1.19; Ru 4.68 -3.13 1.18; Ru -0.59 3.07 5.38; Ru 2.95 -1.03 5.38; Ru -2.36 -2.05 5.38; Ru 0.59 3.07 -5.39; Ru 2.36 -2.05 -5.39; Ru -2.96 -1.02 -5.39; Ru -5.82 2.03 1.18; Ru -4.68 4.03 -1.19; Ru -5.60 0.50 3.25; Ru 3.24 4.60 3.25; Ru -4.71 3.08 3.25; Ru 5.60 0.50 -3.26; Ru -3.24 4.60 -3.26; Ru 2.37 -5.11 3.25; Ru -2.37 -5.11 -3.26; Ru -5.03 2.54 -3.26; Ru 2.07 3.57 5.36; Ru -4.13 0.00 5.36; Ru 4.13 0.00 -5.37; Ru 2.07 -3.58 5.36; Ru -2.07 3.58 -5.37; Ru -2.07 -3.58 -5.37; Ru -3.24 2.55 5.38; Ru 3.84 1.53 5.38; Ru 3.24 2.55 -5.39; Ru -0.59 -4.09 5.38; Ru -3.84 1.53 -5.39; Ru 0.59 -4.09 -5.39; Ru -5.04 4.66 1.18; Ru -6.57 2.03 -1.19; Ru 4.71 -4.07 -3.26; Ru 5.88 -2.05 3.25; Ru 6.51 -2.05 -3.26; Ru 5.03 -4.62 3.25; Ru -0.30 1.53 7.53; Ru 1.48 -0.51 7.53; Ru -1.18 -1.03 7.53; Ru 0.30 1.53 -7.53; Ru 1.18 -1.03 -7.53; Ru -1.48 -0.51 -7.53; Ru -2.36 5.10 5.38; Ru 2.36 5.11 -5.38; Ru 5.61 -0.51 5.38; Ru -3.24 -4.60 5.38; Ru 3.24 -4.60 -5.38; Ru -5.61 -0.51 -5.38; Ru 5.02 -2.55 -5.40; Ru 4.72 -3.08 5.39; Ru 5.83 -5.12 -1.19; Ru 7.35 -2.49 1.19; Ru 2.36 2.04 7.54; Ru -2.95 1.02 7.54; Ru 0.59 -3.07 7.54; Ru 2.95 1.02 -7.54; Ru -2.36 2.04 -7.54; Ru -0.59 -3.07 -7.54; Ru -5.89 2.04 5.39; Ru -4.72 4.08 -5.39; Ru 7.71 -3.12 -1.19; Ru 6.57 -5.13 1.18; Ru -7.36 2.53 3.25; Ru -5.88 5.11 -3.26; Ru 0.59 4.08 7.54; Ru -3.83 -1.53 7.54; Ru 3.24 -2.56 7.54; Ru -0.59 4.08 -7.54; Ru 3.83 -1.53 -7.55; Ru -3.24 -2.56 -7.54; Ru -2.06 3.57 7.56; Ru 4.13 0.00 7.56; Ru -2.06 -3.58 7.56; Ru 2.06 3.57 -7.56; Ru -4.13 0.00 -7.56; Ru 2.06 -3.58 -7.56; Ru -5.02 4.60 5.39; Ru -6.50 2.04 -5.39; Ru -7.72 4.03 1.18; Ru -7.35 4.67 -1.19; Ru -6.51 5.11 3.25; Ru -7.68 3.08 -3.26; Ru 7.36 -4.62 -3.26; Ru 7.68 -4.08 3.25; Ru -4.72 3.07 7.53; Ru -5.02 2.55 -7.53; Ru -5.60 0.51 7.54; Ru 3.24 4.60 7.54; Ru -3.24 4.60 -7.54; Ru 2.36 -5.11 7.54; Ru 5.60 0.51 -7.54; Ru -2.36 -5.11 -7.54; Ru 5.89 -5.11 -5.40; Ru 7.37 -2.55 5.39; Ru 5.90 -2.05 7.53; Ru 4.72 -4.09 -7.53; Ru 1.17 1.04 9.67; Ru -1.49 0.49 9.67; Ru 0.31 -1.54 9.67; Ru -1.17 1.04 -9.67; Ru 1.49 0.49 -9.67; Ru -0.32 -1.54 -9.67; Ru 7.67 -3.07 -5.40; Ru 6.50 -5.11 5.39; Ru 5.02 -4.61 7.53; Ru 6.50 -2.05 -7.53; Ru -0.59 3.07 9.66; Ru 2.96 -1.03 9.66; Ru -2.37 -2.05 9.66; Ru 0.59 3.07 -9.67; Ru 2.37 -2.05 -9.67; Ru -2.96 -1.03 -9.67; Ru -7.67 4.08 5.39; Ru -7.38 4.60 -5.39; Ru 2.07 3.57 9.62; Ru -4.13 0.00 9.62; Ru 2.07 -3.58 9.62; Ru -2.07 3.57 -9.63; Ru 4.13 0.00 -9.63; Ru -2.07 -3.58 -9.63; Ru 3.83 1.52 9.66; Ru -3.24 2.55 9.67; Ru -0.59 -4.08 9.66; Ru 3.24 2.55 -9.67; Ru -3.83 1.52 -9.67; Ru 0.59 -4.08 -9.67; Ru -7.37 2.55 7.53; Ru -5.89 5.11 -7.53; Ru -6.50 5.11 7.53; Ru -2.37 5.10 9.66; Ru 5.60 -0.51 9.66; Ru -7.68 3.07 -7.53; Ru 2.37 5.10 -9.67; Ru -3.24 -4.61 9.66; Ru 4.71 -3.09 9.67; Ru -5.61 -0.50 -9.67; Ru 3.24 -4.61 -9.67; Ru 5.02 -2.54 -9.67; Ru -5.88 2.04 9.67; Ru -4.71 4.07 -9.67; Ru 7.68 -4.09 7.53; Ru 7.37 -4.61 -7.53; Ru -5.03 4.61 9.67; Ru -6.51 2.04 -9.67; Ru -0.37 1.54 11.73; Ru 1.52 -0.46 11.73; Ru -1.16 -1.09 11.73; Ru 0.36 1.54 -11.74; Ru -1.52 -0.46 -11.74; Ru 1.16 -1.09 -11.74; Ru 2.34 2.04 11.76; Ru -2.94 1.00 11.76; Ru 0.60 -3.06 11.76; Ru -2.34 2.04 -11.77; Ru 2.94 1.00 -11.77; Ru -0.60 -3.06 -11.77; Ru 7.37 -2.54 9.67; Ru 5.88 -5.11 -9.67; Ru 0.60 4.10 11.76; Ru -3.85 -1.53 11.76; Ru 3.25 -2.57 11.76; Ru -0.60 4.10 -11.77; Ru 3.85 -1.53 -11.77; Ru -3.25 -2.57 -11.77; Ru -2.06 3.57 11.83; Ru 4.13 0.00 11.83; Ru -2.06 -3.58 11.83; Ru 2.06 3.57 -11.83; Ru -4.13 0.00 -11.83; Ru 2.07 -3.58 -11.83; Ru 6.51 -5.11 9.67; Ru 7.68 -3.09 -9.67; Ru -7.68 4.07 9.67; Ru -7.37 4.61 -9.67; Ru -4.67 3.12 11.73; Ru -5.04 2.48 -11.74; Ru 3.25 4.58 11.76; Ru -5.60 0.52 11.76; Ru 2.34 -5.11 11.76; Ru -3.25 4.58 -11.77; Ru 5.60 0.52 -11.77; Ru -2.34 -5.11 -11.77; Ru 5.83 -2.03 11.73; Ru 4.67 -4.04 -11.74; Ru 5.04 -4.67 11.73; Ru 6.56 -2.03 -11.74; Ru -7.35 2.48 11.73; Ru -5.83 5.12 -11.74; Ru -6.56 5.12 11.73; Ru -7.72 3.12 -11.74; Ru 7.72 -4.04 11.73; Ru 7.35 -4.67 -11.74"}, "run_times": ["relaxations with the learned potential PET-MAD, which propose the guest's sites, 3 runs (96 to 252 atoms): 67 to 640 s each on 16 vCPUs (AMD EPYC).", "r²SCAN relaxation, 4 runs (96 to 97 atoms): 80 to 217 s each on 8 vCPUs (AMD EPYC).", "r²SCAN single point, with a search for lower electronic states, in the DFT code, 3 runs (96 to 97 atoms): 664 to 956 s each on 8 vCPUs (AMD EPYC).", "PBEsol stresses of the perfect crystal, for its lattice, in the DFT code (2 atoms): 13 s on 16 vCPUs (AMD EPYC).", "PBEsol single point, with a search for lower electronic states, in the DFT code, 2 runs (96 to 97 atoms): 562 to 578 s each on 8 vCPUs (AMD EPYC).", "RPBE stresses of the perfect crystal, for its lattice, in the DFT code (2 atoms): 13 s on 16 vCPUs (AMD EPYC).", "RPBE single point, with a search for lower electronic states, in the DFT code, 2 runs (96 to 97 atoms): 537 to 588 s each on 8 vCPUs (AMD EPYC, Intel Xeon).", "r²SCAN relaxation, 14 runs (252 to 253 atoms): 16 to 40 s each on one H200.", "r²SCAN single point, with a search for lower electronic states, in the DFT code, 10 runs (252 to 253 atoms): 95 to 152 s each on one H200.", "PBEsol single point, with a search for lower electronic states, in the DFT code, 4 runs (252 to 253 atoms): 50 to 86 s each on one H200.", "RPBE single point, with a search for lower electronic states, in the DFT code, 4 runs (252 to 253 atoms): 56 to 79 s each on one H200."]}